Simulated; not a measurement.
{"series": "Thermal ALD from IrCp(CO)2 and NH3", "what_changes": "the film or its face", "about": "These values are gathered from the members' own records, and the series may have further members that aren't given here. A pair of members is compared in the methods that have both. The methods disagree on it if two put it in opposite orders, each by more than any stated margin, and it's otherwise too close to tell if one is within that margin. Signs are counted likewise. A percentage is null where the mean size is within the margin. Agreement between methods doesn't show that they're right.", "quantities": [{"quantity": "the lowest temperature at which the film grows, limited or not, in K", "methods_and_checks": ["Our own mean-field simulations of thermal ALD on one face of the film, every 25 °C from 50 to 650 °C, with rate constants from plane-wave DFT: rev-vdW-DF2's structures and vibrations, and each functional's single points. Doses are 10 Pa of the precursor for 2 s and 100 Pa of each co-reactant for 10 s. optB88-vdW is close kin to rev-vdW-DF2, and RPBE has no dispersion, which can give a molecule a false barrier to landing. The model has only the film's own surface and buries free carbon only where a quantity says so, so it can miss the decomposition that ends a real window. It assumes that by-products never return, so that an uphill cycle can run, that a dose of Si or B limits itself, and that just one layer of a compound film can react in a cycle, and mixes freely. It also assumes that H and a co-reactant's own species don't crowd the precursor's, though in DFT's layers they do. Many windows rest on that, so a note gives rev-vdW-DF2's value with shared crowding where it differs. Each cycle has its own list of steps, whose choice can change a carbon-bearing precursor's growth hundreds of times, and decide whether there is any. A full layer can jam, since a step's products need their whole size in it, which can give a false lack of growth. Growth can be very sensitive to those sizes: making one residue 7% smaller cut one cycle's a hundredfold, and giving fragments that differ only in H their own sizes, in place of one, moved some onsets by over 200 K, in several functionals alike. Growth counts as the film's where it's near its composition, the precursor doesn't go on depositing with its residues, and no one foreign solid stays favoured, with over one atom a nm² of its foreign elements on the face, through all the doses (in unlimited growth, the precursor's) of the last cycle, or of most of the last ones where they swing. One usually is after some dose, so a real film may be impure. Growth doesn't count as self-limited where a longer dose of the precursor, or of a co-reactant with Al or Zn, was found to raise the deposit steeply, to several layers. All four functionals put every checked deposition from a halide, a carbonyl or RuO4 too far uphill, by about half of its enthalpy's mean size, so a lack of growth, or etching, may be false even where they agree. This model missed our pass mark against published processes (70% of each outcome right, and temperatures within 50 K, better than guessing their median and 75% in order). So did an earlier version, whose cases guided its changes. It ran at its own doses, on flat faces, and is fitted to no case, but wasn't built blind to any. Growth counted, self-limited or not, at any temperature that the paper tried, unless one foreign solid stayed favoured. The figures are rev-vdW-DF2's. Its new cases are too few for a pass. Of 6 processes that grew the metal, it grew it in 3, but all of those are just old cases with one more dose. In 6 that grew an oxide or a nitride, it grew no metal, but nothing else either. For 7 precursors, its temperatures of decomposition were a mean 219 K from the published ones (42% of the absolute temperature; +162 K with its sign), or 120 K (23%; +40 K) if their carbon can become graphite, against 85 K for guessing their median. Many of the published ones are only upper bounds, and one is disputed. On the old cases, which are no test of the changes, it grew the metal in 19 of the 24 that did (RPBE in 4, and rev-vdW-DF2 in 2 if every adsorbate crowds every other), and wrongly in 3 of the 11 that didn't. It was off by 78 K (16%; +58 K) in 18 lowest reported temperatures of growth, against 47 K for guessing, and by 267 K (50%; +255 K) in 8 of decomposition, or 126 K (24%; +37 K) with graphite, against 86 K. Temperatures outside 50 to 650 °C count as those ends, and without graphite 9 of the 15 precursors didn't decompose below 650 °C. Most of the processes that grew the metal burn the ligands of Ru, Rh or Ir, and none confirms the model's growth from a chloride, or of a silicide or an aluminide. The model also missed our pass mark on published processes for Co, Cu, Ni, Pt, W and four nitrides, with no silicide or aluminide among them. They were listed beforehand, but the model was then changed after runs on closely related cycles, and a few weren't calculated. In rev-vdW-DF2 it grew the metal in 13 of 15 that did (7 if every adsorbate crowds every other, and 4 in RPBE), though two of those were only a Cu precursor's own decomposition. The count stayed at 13 until more of nitrogen's steps were added, which made it 14, but that came after these results had been seen, so the gain is no test. It grew the metal in just 2 of 12 more that had been set aside as poorer tests. It grew a conducting nitride in 2 of 10 that did, and only from 450 °C. Of 28 that gave an oxide, another nitride or nothing, it wrongly grew the conductor in 11 (4 with that crowding), and nothing in 14. With O₂ or O₃ as the only co-reactant, all 12 processes of Co, Cu, Ni and W really gave oxides, but it gave the metal in 7. It was off by a mean 122 K (23% of the absolute temperature; +89 K with its sign) in 11 lowest reported temperatures of growth, most of all on the nitrides, against 79 K for guessing their median. In 11 temperatures of decomposition, many only bounds and none on Cu or Ni, it was off by 264 K (51%; +264 K), or 135 K (26%; +84 K) with graphite, against 66 K. Those figures count as 650 °C the 2 that didn't grow below that, and the 7 that didn't decompose (1 with graphite)."], "members": [{"member": "Ir(100)", "note": "With shared crowding, none. The cycles already deposit from 598 K in rev-vdW-DF2 (solid C), 623 K in r²SCAN+rVV10 (solid C), 598 K in optB88-vdW (solid C) and 698 K in RPBE (solid C), and only the favouring of that solid keeps this from counting. How much of it would form wasn't calculated. At 400 °C rev-vdW-DF2 favours solid C after IrCp(CO)2, by 1.30 eV an atom. The model keeps such atoms on top, for another dose to remove, so a real film may be less pure, or that solid. As the precursor lands, a ligand already lets go of much of its hold on the metal, so its binding includes that, and its first barriers aren't those of the whole molecule. Whether a search finds such a form is partly chance, and can make similar precursors' binding differ by over 2 eV. The precursor's carbon has no sink in the model's main runs, so any that stays shuts the face, and limits the growth by assumption. A lack of deposition by the precursor alone, or a window's upper end, is therefore no sign that it's stable. In the other limit, if its carbon can also become graphite with no barrier, which may be too easy, the precursor alone first goes on depositing at 250 °C in rev-vdW-DF2. Only bare C atoms and chains become graphite, so any other fragments can jam the face, and delay that by over 100 K.", "rev-vdW-DF2": 648.0, "r²SCAN+rVV10": 673.0, "optB88-vdW": 648.0, "RPBE": 748.0}, {"member": "Ir(111)", "note": "With shared crowding, 798 K. The cycles already deposit from 698 K in RPBE (solid C), and only the favouring of that solid keeps this from counting. How much of it would form wasn't calculated. At 475 °C rev-vdW-DF2 favours solid C after IrCp(CO)2, by 1.36 eV an atom. The model keeps such atoms on top, for another dose to remove, so a real film may be less pure, or that solid. As the precursor lands, a ligand already lets go of much of its hold on the metal, so its binding includes that, and its first barriers aren't those of the whole molecule. Whether a search finds such a form is partly chance, and can make similar precursors' binding differ by over 2 eV. The precursor's carbon has no sink in the model's main runs, so any that stays shuts the face, and limits the growth by assumption. A lack of deposition by the precursor alone, or a window's upper end, is therefore no sign that it's stable. In the other limit, if its carbon can also become graphite with no barrier, which may be too easy, the precursor alone first goes on depositing at 450 °C in rev-vdW-DF2. Only bare C atoms and chains become graphite, so any other fragments can jam the face, and delay that by over 100 K.", "rev-vdW-DF2": 748.0, "r²SCAN+rVV10": 748.0, "optB88-vdW": 748.0, "RPBE": 823.0}, {"member": "Ir(211)", "note": "With shared crowding, 873 K. The cycles already deposit from 373 K in rev-vdW-DF2 (solid C), 598 K in r²SCAN+rVV10 (solid C), 373 K in optB88-vdW (solid C) and 448 K in RPBE (solid C), and only the favouring of that solid keeps this from counting. How much of it would form wasn't calculated. At 350 °C rev-vdW-DF2 favours solid C after IrCp(CO)2, by 1.45 eV an atom. The model keeps such atoms on top, for another dose to remove, so a real film may be less pure, or that solid. In the model all sites are alike, and each fragment and top has the best place that was found, so on this face every site can act as the step's edge, and the terraces have no paths of their own. As the precursor lands, a ligand already lets go of much of its hold on the metal, so its binding includes that, and its first barriers aren't those of the whole molecule. Whether a search finds such a form is partly chance, and can make similar precursors' binding differ by over 2 eV. The precursor's carbon has no sink in the model's main runs, so any that stays shuts the face, and limits the growth by assumption. A lack of deposition by the precursor alone, or a window's upper end, is therefore no sign that it's stable. In the other limit, if its carbon can also become graphite with no barrier, which may be too easy, the precursor alone first goes on depositing at 425 °C in rev-vdW-DF2. Only bare C atoms and chains become graphite, so any other fragments can jam the face, and delay that by over 100 K. Growth counts as self-limited at 600 to 650 °C in rev-vdW-DF2; 650 °C in r²SCAN+rVV10; 600 to 650 °C in optB88-vdW, but may not be saturated, since at up to 100 K less the deposit rises steeply with a longer dose. ", "rev-vdW-DF2": 573.0, "r²SCAN+rVV10": 623.0, "optB88-vdW": 573.0, "RPBE": 573.0}], "agreement": {"margin": 25.0, "all methods but RPBE": {"on_each_member's_sign": {"agree": 3, "disagree": 0}, "on_each_pair's_order": {"agree": 3, "disagree": 0}}, "all methods": {"on_each_member's_sign": {"agree": 3, "disagree": 0}, "on_each_pair's_order": {"agree": 3, "disagree": 0}}, "r²SCAN+rVV10 against rev-vdW-DF2": {"on_each_member's_sign": {"agree": 3, "disagree": 0}, "on_each_pair's_order": {"agree": 3, "disagree": 0}, "mean_difference": 25.0, "mean_absolute_difference_as_percent_of_the_mean_size": 3.8, "mean_absolute_difference_in_changes_between_members_as_percent_of_their_mean_size": 28.6}, "optB88-vdW against rev-vdW-DF2": {"on_each_member's_sign": {"agree": 3, "disagree": 0}, "on_each_pair's_order": {"agree": 3, "disagree": 0}, "mean_difference": 0.0, "mean_absolute_difference_as_percent_of_the_mean_size": 0.0, "mean_absolute_difference_in_changes_between_members_as_percent_of_their_mean_size": 0.0}, "RPBE against rev-vdW-DF2": {"on_each_member's_sign": {"agree": 3, "disagree": 0}, "on_each_pair's_order": {"agree": 3, "disagree": 0}, "mean_difference": 58.3, "mean_absolute_difference_as_percent_of_the_mean_size": 8.9, "mean_absolute_difference_in_changes_between_members_as_percent_of_their_mean_size": 57.1}}}, {"quantity": "the lowest temperature at which the precursor by itself goes on depositing its metal, or a carbide, nitride, oxide or phosphide of it, in K", "methods_and_checks": ["Our own mean-field simulations of thermal ALD on one face of the film, every 25 °C from 50 to 650 °C, with rate constants from plane-wave DFT: rev-vdW-DF2's structures and vibrations, and each functional's single points. Doses are 10 Pa of the precursor for 2 s and 100 Pa of each co-reactant for 10 s. optB88-vdW is close kin to rev-vdW-DF2, and RPBE has no dispersion, which can give a molecule a false barrier to landing. The model has only the film's own surface and buries free carbon only where a quantity says so, so it can miss the decomposition that ends a real window. It assumes that by-products never return, so that an uphill cycle can run, that a dose of Si or B limits itself, and that just one layer of a compound film can react in a cycle, and mixes freely. It also assumes that H and a co-reactant's own species don't crowd the precursor's, though in DFT's layers they do. Many windows rest on that, so a note gives rev-vdW-DF2's value with shared crowding where it differs. Each cycle has its own list of steps, whose choice can change a carbon-bearing precursor's growth hundreds of times, and decide whether there is any. A full layer can jam, since a step's products need their whole size in it, which can give a false lack of growth. Growth can be very sensitive to those sizes: making one residue 7% smaller cut one cycle's a hundredfold, and giving fragments that differ only in H their own sizes, in place of one, moved some onsets by over 200 K, in several functionals alike. Growth counts as the film's where it's near its composition, the precursor doesn't go on depositing with its residues, and no one foreign solid stays favoured, with over one atom a nm² of its foreign elements on the face, through all the doses (in unlimited growth, the precursor's) of the last cycle, or of most of the last ones where they swing. One usually is after some dose, so a real film may be impure. Growth doesn't count as self-limited where a longer dose of the precursor, or of a co-reactant with Al or Zn, was found to raise the deposit steeply, to several layers. All four functionals put every checked deposition from a halide, a carbonyl or RuO4 too far uphill, by about half of its enthalpy's mean size, so a lack of growth, or etching, may be false even where they agree. This model missed our pass mark against published processes (70% of each outcome right, and temperatures within 50 K, better than guessing their median and 75% in order). So did an earlier version, whose cases guided its changes. It ran at its own doses, on flat faces, and is fitted to no case, but wasn't built blind to any. Growth counted, self-limited or not, at any temperature that the paper tried, unless one foreign solid stayed favoured. The figures are rev-vdW-DF2's. Its new cases are too few for a pass. Of 6 processes that grew the metal, it grew it in 3, but all of those are just old cases with one more dose. In 6 that grew an oxide or a nitride, it grew no metal, but nothing else either. For 7 precursors, its temperatures of decomposition were a mean 219 K from the published ones (42% of the absolute temperature; +162 K with its sign), or 120 K (23%; +40 K) if their carbon can become graphite, against 85 K for guessing their median. Many of the published ones are only upper bounds, and one is disputed. On the old cases, which are no test of the changes, it grew the metal in 19 of the 24 that did (RPBE in 4, and rev-vdW-DF2 in 2 if every adsorbate crowds every other), and wrongly in 3 of the 11 that didn't. It was off by 78 K (16%; +58 K) in 18 lowest reported temperatures of growth, against 47 K for guessing, and by 267 K (50%; +255 K) in 8 of decomposition, or 126 K (24%; +37 K) with graphite, against 86 K. Temperatures outside 50 to 650 °C count as those ends, and without graphite 9 of the 15 precursors didn't decompose below 650 °C. Most of the processes that grew the metal burn the ligands of Ru, Rh or Ir, and none confirms the model's growth from a chloride, or of a silicide or an aluminide. The model also missed our pass mark on published processes for Co, Cu, Ni, Pt, W and four nitrides, with no silicide or aluminide among them. They were listed beforehand, but the model was then changed after runs on closely related cycles, and a few weren't calculated. In rev-vdW-DF2 it grew the metal in 13 of 15 that did (7 if every adsorbate crowds every other, and 4 in RPBE), though two of those were only a Cu precursor's own decomposition. The count stayed at 13 until more of nitrogen's steps were added, which made it 14, but that came after these results had been seen, so the gain is no test. It grew the metal in just 2 of 12 more that had been set aside as poorer tests. It grew a conducting nitride in 2 of 10 that did, and only from 450 °C. Of 28 that gave an oxide, another nitride or nothing, it wrongly grew the conductor in 11 (4 with that crowding), and nothing in 14. With O₂ or O₃ as the only co-reactant, all 12 processes of Co, Cu, Ni and W really gave oxides, but it gave the metal in 7. It was off by a mean 122 K (23% of the absolute temperature; +89 K with its sign) in 11 lowest reported temperatures of growth, most of all on the nitrides, against 79 K for guessing their median. In 11 temperatures of decomposition, many only bounds and none on Cu or Ni, it was off by 264 K (51%; +264 K), or 135 K (26%; +84 K) with graphite, against 66 K. Those figures count as 650 °C the 2 that didn't grow below that, and the 7 that didn't decompose (1 with graphite)."], "members": [{"member": "Ir(100)", "note": "No temperature can be given in rev-vdW-DF2 and RPBE. With shared crowding, 798 K. As the precursor lands, a ligand already lets go of much of its hold on the metal, so its binding includes that, and its first barriers aren't those of the whole molecule. Whether a search finds such a form is partly chance, and can make similar precursors' binding differ by over 2 eV. The precursor's carbon has no sink in the model's main runs, so any that stays shuts the face, and limits the growth by assumption. A lack of deposition by the precursor alone, or a window's upper end, is therefore no sign that it's stable. In the other limit, if its carbon can also become graphite with no barrier, which may be too easy, the precursor alone first goes on depositing at 250 °C in rev-vdW-DF2. Only bare C atoms and chains become graphite, so any other fragments can jam the face, and delay that by over 100 K.", "r²SCAN+rVV10": 848.0, "optB88-vdW": 773.0}, {"member": "Ir(111)", "note": "No temperature can be given in rev-vdW-DF2, r²SCAN+rVV10, optB88-vdW and RPBE. As the precursor lands, a ligand already lets go of much of its hold on the metal, so its binding includes that, and its first barriers aren't those of the whole molecule. Whether a search finds such a form is partly chance, and can make similar precursors' binding differ by over 2 eV. The precursor's carbon has no sink in the model's main runs, so any that stays shuts the face, and limits the growth by assumption. A lack of deposition by the precursor alone, or a window's upper end, is therefore no sign that it's stable. In the other limit, if its carbon can also become graphite with no barrier, which may be too easy, the precursor alone first goes on depositing at 450 °C in rev-vdW-DF2. Only bare C atoms and chains become graphite, so any other fragments can jam the face, and delay that by over 100 K."}, {"member": "Ir(211)", "note": "No temperature can be given in rev-vdW-DF2, r²SCAN+rVV10 and RPBE. In the model all sites are alike, and each fragment and top has the best place that was found, so on this face every site can act as the step's edge, and the terraces have no paths of their own. As the precursor lands, a ligand already lets go of much of its hold on the metal, so its binding includes that, and its first barriers aren't those of the whole molecule. Whether a search finds such a form is partly chance, and can make similar precursors' binding differ by over 2 eV. The precursor's carbon has no sink in the model's main runs, so any that stays shuts the face, and limits the growth by assumption. A lack of deposition by the precursor alone, or a window's upper end, is therefore no sign that it's stable. In the other limit, if its carbon can also become graphite with no barrier, which may be too easy, the precursor alone first goes on depositing at 425 °C in rev-vdW-DF2. Only bare C atoms and chains become graphite, so any other fragments can jam the face, and delay that by over 100 K.", "optB88-vdW": 773.0}]}, {"quantity": "the lowest temperature at which one dose of the precursor by itself leaves a C atom a nm² in broken ligands, in K", "methods_and_checks": ["Our own mean-field simulations of thermal ALD on one face of the film, every 25 °C from 50 to 650 °C, with rate constants from plane-wave DFT: rev-vdW-DF2's structures and vibrations, and each functional's single points. Doses are 10 Pa of the precursor for 2 s and 100 Pa of each co-reactant for 10 s. optB88-vdW is close kin to rev-vdW-DF2, and RPBE has no dispersion, which can give a molecule a false barrier to landing. The model has only the film's own surface and buries free carbon only where a quantity says so, so it can miss the decomposition that ends a real window. It assumes that by-products never return, so that an uphill cycle can run, that a dose of Si or B limits itself, and that just one layer of a compound film can react in a cycle, and mixes freely. It also assumes that H and a co-reactant's own species don't crowd the precursor's, though in DFT's layers they do. Many windows rest on that, so a note gives rev-vdW-DF2's value with shared crowding where it differs. Each cycle has its own list of steps, whose choice can change a carbon-bearing precursor's growth hundreds of times, and decide whether there is any. A full layer can jam, since a step's products need their whole size in it, which can give a false lack of growth. Growth can be very sensitive to those sizes: making one residue 7% smaller cut one cycle's a hundredfold, and giving fragments that differ only in H their own sizes, in place of one, moved some onsets by over 200 K, in several functionals alike. Growth counts as the film's where it's near its composition, the precursor doesn't go on depositing with its residues, and no one foreign solid stays favoured, with over one atom a nm² of its foreign elements on the face, through all the doses (in unlimited growth, the precursor's) of the last cycle, or of most of the last ones where they swing. One usually is after some dose, so a real film may be impure. Growth doesn't count as self-limited where a longer dose of the precursor, or of a co-reactant with Al or Zn, was found to raise the deposit steeply, to several layers. All four functionals put every checked deposition from a halide, a carbonyl or RuO4 too far uphill, by about half of its enthalpy's mean size, so a lack of growth, or etching, may be false even where they agree. This model missed our pass mark against published processes (70% of each outcome right, and temperatures within 50 K, better than guessing their median and 75% in order). So did an earlier version, whose cases guided its changes. It ran at its own doses, on flat faces, and is fitted to no case, but wasn't built blind to any. Growth counted, self-limited or not, at any temperature that the paper tried, unless one foreign solid stayed favoured. The figures are rev-vdW-DF2's. Its new cases are too few for a pass. Of 6 processes that grew the metal, it grew it in 3, but all of those are just old cases with one more dose. In 6 that grew an oxide or a nitride, it grew no metal, but nothing else either. For 7 precursors, its temperatures of decomposition were a mean 219 K from the published ones (42% of the absolute temperature; +162 K with its sign), or 120 K (23%; +40 K) if their carbon can become graphite, against 85 K for guessing their median. Many of the published ones are only upper bounds, and one is disputed. On the old cases, which are no test of the changes, it grew the metal in 19 of the 24 that did (RPBE in 4, and rev-vdW-DF2 in 2 if every adsorbate crowds every other), and wrongly in 3 of the 11 that didn't. It was off by 78 K (16%; +58 K) in 18 lowest reported temperatures of growth, against 47 K for guessing, and by 267 K (50%; +255 K) in 8 of decomposition, or 126 K (24%; +37 K) with graphite, against 86 K. Temperatures outside 50 to 650 °C count as those ends, and without graphite 9 of the 15 precursors didn't decompose below 650 °C. Most of the processes that grew the metal burn the ligands of Ru, Rh or Ir, and none confirms the model's growth from a chloride, or of a silicide or an aluminide. The model also missed our pass mark on published processes for Co, Cu, Ni, Pt, W and four nitrides, with no silicide or aluminide among them. They were listed beforehand, but the model was then changed after runs on closely related cycles, and a few weren't calculated. In rev-vdW-DF2 it grew the metal in 13 of 15 that did (7 if every adsorbate crowds every other, and 4 in RPBE), though two of those were only a Cu precursor's own decomposition. The count stayed at 13 until more of nitrogen's steps were added, which made it 14, but that came after these results had been seen, so the gain is no test. It grew the metal in just 2 of 12 more that had been set aside as poorer tests. It grew a conducting nitride in 2 of 10 that did, and only from 450 °C. Of 28 that gave an oxide, another nitride or nothing, it wrongly grew the conductor in 11 (4 with that crowding), and nothing in 14. With O₂ or O₃ as the only co-reactant, all 12 processes of Co, Cu, Ni and W really gave oxides, but it gave the metal in 7. It was off by a mean 122 K (23% of the absolute temperature; +89 K with its sign) in 11 lowest reported temperatures of growth, most of all on the nitrides, against 79 K for guessing their median. In 11 temperatures of decomposition, many only bounds and none on Cu or Ni, it was off by 264 K (51%; +264 K), or 135 K (26%; +84 K) with graphite, against 66 K. Those figures count as 650 °C the 2 that didn't grow below that, and the 7 that didn't decompose (1 with graphite)."], "members": [{"member": "Ir(100)", "note": "Perhaps lower in rev-vdW-DF2, r²SCAN+rVV10 and optB88-vdW. As the precursor lands, a ligand already lets go of much of its hold on the metal, so its binding includes that, and its first barriers aren't those of the whole molecule. Whether a search finds such a form is partly chance, and can make similar precursors' binding differ by over 2 eV. The precursor's carbon has no sink in the model's main runs, so any that stays shuts the face, and limits the growth by assumption. A lack of deposition by the precursor alone, or a window's upper end, is therefore no sign that it's stable. In the other limit, if its carbon can also become graphite with no barrier, which may be too easy, the precursor alone first goes on depositing at 250 °C in rev-vdW-DF2. Only bare C atoms and chains become graphite, so any other fragments can jam the face, and delay that by over 100 K.", "rev-vdW-DF2": 323.0, "r²SCAN+rVV10": 323.0, "optB88-vdW": 323.0, "RPBE": 623.0}, {"member": "Ir(111)", "note": "Perhaps lower in rev-vdW-DF2, r²SCAN+rVV10 and optB88-vdW. With shared crowding, 373 K. As the precursor lands, a ligand already lets go of much of its hold on the metal, so its binding includes that, and its first barriers aren't those of the whole molecule. Whether a search finds such a form is partly chance, and can make similar precursors' binding differ by over 2 eV. The precursor's carbon has no sink in the model's main runs, so any that stays shuts the face, and limits the growth by assumption. A lack of deposition by the precursor alone, or a window's upper end, is therefore no sign that it's stable. In the other limit, if its carbon can also become graphite with no barrier, which may be too easy, the precursor alone first goes on depositing at 450 °C in rev-vdW-DF2. Only bare C atoms and chains become graphite, so any other fragments can jam the face, and delay that by over 100 K.", "rev-vdW-DF2": 323.0, "r²SCAN+rVV10": 323.0, "optB88-vdW": 323.0, "RPBE": 598.0}, {"member": "Ir(211)", "note": "Perhaps lower in rev-vdW-DF2, r²SCAN+rVV10, optB88-vdW and RPBE. In the model all sites are alike, and each fragment and top has the best place that was found, so on this face every site can act as the step's edge, and the terraces have no paths of their own. As the precursor lands, a ligand already lets go of much of its hold on the metal, so its binding includes that, and its first barriers aren't those of the whole molecule. Whether a search finds such a form is partly chance, and can make similar precursors' binding differ by over 2 eV. The precursor's carbon has no sink in the model's main runs, so any that stays shuts the face, and limits the growth by assumption. A lack of deposition by the precursor alone, or a window's upper end, is therefore no sign that it's stable. In the other limit, if its carbon can also become graphite with no barrier, which may be too easy, the precursor alone first goes on depositing at 425 °C in rev-vdW-DF2. Only bare C atoms and chains become graphite, so any other fragments can jam the face, and delay that by over 100 K.", "rev-vdW-DF2": 323.0, "r²SCAN+rVV10": 323.0, "optB88-vdW": 323.0, "RPBE": 323.0}], "agreement": {"margin": 25.0, "all methods but RPBE": {"on_each_member's_sign": {"agree": 3, "disagree": 0}, "on_each_pair's_order": {"agree": 0, "disagree": 0, "too_close_to_tell": 3}}, "all methods": {"on_each_member's_sign": {"agree": 3, "disagree": 0}, "on_each_pair's_order": {"agree": 0, "disagree": 0, "too_close_to_tell": 3}}, "r²SCAN+rVV10 against rev-vdW-DF2": {"on_each_member's_sign": {"agree": 3, "disagree": 0}, "on_each_pair's_order": {"agree": 0, "disagree": 0, "too_close_to_tell": 3}, "mean_difference": 0.0, "mean_absolute_difference_as_percent_of_the_mean_size": 0.0, "mean_absolute_difference_in_changes_between_members_as_percent_of_their_mean_size": null}, "optB88-vdW against rev-vdW-DF2": {"on_each_member's_sign": {"agree": 3, "disagree": 0}, "on_each_pair's_order": {"agree": 0, "disagree": 0, "too_close_to_tell": 3}, "mean_difference": 0.0, "mean_absolute_difference_as_percent_of_the_mean_size": 0.0, "mean_absolute_difference_in_changes_between_members_as_percent_of_their_mean_size": null}, "RPBE against rev-vdW-DF2": {"on_each_member's_sign": {"agree": 3, "disagree": 0}, "on_each_pair's_order": {"agree": 0, "disagree": 0, "too_close_to_tell": 3}, "mean_difference": 192.0, "mean_absolute_difference_as_percent_of_the_mean_size": 59.3, "mean_absolute_difference_in_changes_between_members_as_percent_of_their_mean_size": null}}}, {"quantity": "the lowest temperature at which the precursor by itself goes on depositing if its carbon can also become graphite with no barrier, in K", "methods_and_checks": ["Our own mean-field simulations of thermal ALD on one face of the film, every 25 °C from 50 to 650 °C, with rate constants from plane-wave DFT: rev-vdW-DF2's structures and vibrations, and each functional's single points. Doses are 10 Pa of the precursor for 2 s and 100 Pa of each co-reactant for 10 s. optB88-vdW is close kin to rev-vdW-DF2, and RPBE has no dispersion, which can give a molecule a false barrier to landing. The model has only the film's own surface and buries free carbon only where a quantity says so, so it can miss the decomposition that ends a real window. It assumes that by-products never return, so that an uphill cycle can run, that a dose of Si or B limits itself, and that just one layer of a compound film can react in a cycle, and mixes freely. It also assumes that H and a co-reactant's own species don't crowd the precursor's, though in DFT's layers they do. Many windows rest on that, so a note gives rev-vdW-DF2's value with shared crowding where it differs. Each cycle has its own list of steps, whose choice can change a carbon-bearing precursor's growth hundreds of times, and decide whether there is any. A full layer can jam, since a step's products need their whole size in it, which can give a false lack of growth. Growth can be very sensitive to those sizes: making one residue 7% smaller cut one cycle's a hundredfold, and giving fragments that differ only in H their own sizes, in place of one, moved some onsets by over 200 K, in several functionals alike. Growth counts as the film's where it's near its composition, the precursor doesn't go on depositing with its residues, and no one foreign solid stays favoured, with over one atom a nm² of its foreign elements on the face, through all the doses (in unlimited growth, the precursor's) of the last cycle, or of most of the last ones where they swing. One usually is after some dose, so a real film may be impure. Growth doesn't count as self-limited where a longer dose of the precursor, or of a co-reactant with Al or Zn, was found to raise the deposit steeply, to several layers. All four functionals put every checked deposition from a halide, a carbonyl or RuO4 too far uphill, by about half of its enthalpy's mean size, so a lack of growth, or etching, may be false even where they agree. This model missed our pass mark against published processes (70% of each outcome right, and temperatures within 50 K, better than guessing their median and 75% in order). So did an earlier version, whose cases guided its changes. It ran at its own doses, on flat faces, and is fitted to no case, but wasn't built blind to any. Growth counted, self-limited or not, at any temperature that the paper tried, unless one foreign solid stayed favoured. The figures are rev-vdW-DF2's. Its new cases are too few for a pass. Of 6 processes that grew the metal, it grew it in 3, but all of those are just old cases with one more dose. In 6 that grew an oxide or a nitride, it grew no metal, but nothing else either. For 7 precursors, its temperatures of decomposition were a mean 219 K from the published ones (42% of the absolute temperature; +162 K with its sign), or 120 K (23%; +40 K) if their carbon can become graphite, against 85 K for guessing their median. Many of the published ones are only upper bounds, and one is disputed. On the old cases, which are no test of the changes, it grew the metal in 19 of the 24 that did (RPBE in 4, and rev-vdW-DF2 in 2 if every adsorbate crowds every other), and wrongly in 3 of the 11 that didn't. It was off by 78 K (16%; +58 K) in 18 lowest reported temperatures of growth, against 47 K for guessing, and by 267 K (50%; +255 K) in 8 of decomposition, or 126 K (24%; +37 K) with graphite, against 86 K. Temperatures outside 50 to 650 °C count as those ends, and without graphite 9 of the 15 precursors didn't decompose below 650 °C. Most of the processes that grew the metal burn the ligands of Ru, Rh or Ir, and none confirms the model's growth from a chloride, or of a silicide or an aluminide. The model also missed our pass mark on published processes for Co, Cu, Ni, Pt, W and four nitrides, with no silicide or aluminide among them. They were listed beforehand, but the model was then changed after runs on closely related cycles, and a few weren't calculated. In rev-vdW-DF2 it grew the metal in 13 of 15 that did (7 if every adsorbate crowds every other, and 4 in RPBE), though two of those were only a Cu precursor's own decomposition. The count stayed at 13 until more of nitrogen's steps were added, which made it 14, but that came after these results had been seen, so the gain is no test. It grew the metal in just 2 of 12 more that had been set aside as poorer tests. It grew a conducting nitride in 2 of 10 that did, and only from 450 °C. Of 28 that gave an oxide, another nitride or nothing, it wrongly grew the conductor in 11 (4 with that crowding), and nothing in 14. With O₂ or O₃ as the only co-reactant, all 12 processes of Co, Cu, Ni and W really gave oxides, but it gave the metal in 7. It was off by a mean 122 K (23% of the absolute temperature; +89 K with its sign) in 11 lowest reported temperatures of growth, most of all on the nitrides, against 79 K for guessing their median. In 11 temperatures of decomposition, many only bounds and none on Cu or Ni, it was off by 264 K (51%; +264 K), or 135 K (26%; +84 K) with graphite, against 66 K. Those figures count as 650 °C the 2 that didn't grow below that, and the 7 that didn't decompose (1 with graphite)."], "members": [{"member": "Ir(100)", "note": "With shared crowding, 573 K. As the precursor lands, a ligand already lets go of much of its hold on the metal, so its binding includes that, and its first barriers aren't those of the whole molecule. Whether a search finds such a form is partly chance, and can make similar precursors' binding differ by over 2 eV. The precursor's carbon has no sink in the model's main runs, so any that stays shuts the face, and limits the growth by assumption. A lack of deposition by the precursor alone, or a window's upper end, is therefore no sign that it's stable. In the other limit, if its carbon can also become graphite with no barrier, which may be too easy, the precursor alone first goes on depositing at 250 °C in rev-vdW-DF2. Only bare C atoms and chains become graphite, so any other fragments can jam the face, and delay that by over 100 K.", "rev-vdW-DF2": 523.0, "r²SCAN+rVV10": 523.0, "optB88-vdW": 623.0, "RPBE": 598.0}, {"member": "Ir(111)", "note": "As the precursor lands, a ligand already lets go of much of its hold on the metal, so its binding includes that, and its first barriers aren't those of the whole molecule. Whether a search finds such a form is partly chance, and can make similar precursors' binding differ by over 2 eV. The precursor's carbon has no sink in the model's main runs, so any that stays shuts the face, and limits the growth by assumption. A lack of deposition by the precursor alone, or a window's upper end, is therefore no sign that it's stable. In the other limit, if its carbon can also become graphite with no barrier, which may be too easy, the precursor alone first goes on depositing at 450 °C in rev-vdW-DF2. Only bare C atoms and chains become graphite, so any other fragments can jam the face, and delay that by over 100 K.", "rev-vdW-DF2": 723.0, "r²SCAN+rVV10": 748.0, "optB88-vdW": 723.0, "RPBE": 673.0}, {"member": "Ir(211)", "note": "In the model all sites are alike, and each fragment and top has the best place that was found, so on this face every site can act as the step's edge, and the terraces have no paths of their own. As the precursor lands, a ligand already lets go of much of its hold on the metal, so its binding includes that, and its first barriers aren't those of the whole molecule. Whether a search finds such a form is partly chance, and can make similar precursors' binding differ by over 2 eV. The precursor's carbon has no sink in the model's main runs, so any that stays shuts the face, and limits the growth by assumption. A lack of deposition by the precursor alone, or a window's upper end, is therefore no sign that it's stable. In the other limit, if its carbon can also become graphite with no barrier, which may be too easy, the precursor alone first goes on depositing at 425 °C in rev-vdW-DF2. Only bare C atoms and chains become graphite, so any other fragments can jam the face, and delay that by over 100 K.", "rev-vdW-DF2": 698.0, "r²SCAN+rVV10": 698.0, "optB88-vdW": 698.0, "RPBE": 648.0}], "agreement": {"margin": 25.0, "all methods but RPBE": {"on_each_member's_sign": {"agree": 3, "disagree": 0}, "on_each_pair's_order": {"agree": 2, "disagree": 0, "too_close_to_tell": 1}}, "all methods": {"on_each_member's_sign": {"agree": 3, "disagree": 0}, "on_each_pair's_order": {"agree": 2, "disagree": 0, "too_close_to_tell": 1}}, "r²SCAN+rVV10 against rev-vdW-DF2": {"on_each_member's_sign": {"agree": 3, "disagree": 0}, "on_each_pair's_order": {"agree": 2, "disagree": 0, "too_close_to_tell": 1}, "mean_difference": 8.33, "mean_absolute_difference_as_percent_of_the_mean_size": 1.3, "mean_absolute_difference_in_changes_between_members_as_percent_of_their_mean_size": 12.5}, "optB88-vdW against rev-vdW-DF2": {"on_each_member's_sign": {"agree": 3, "disagree": 0}, "on_each_pair's_order": {"agree": 2, "disagree": 0, "too_close_to_tell": 1}, "mean_difference": 33.3, "mean_absolute_difference_as_percent_of_the_mean_size": 5.1, "mean_absolute_difference_in_changes_between_members_as_percent_of_their_mean_size": 50.0}, "RPBE against rev-vdW-DF2": {"on_each_member's_sign": {"agree": 3, "disagree": 0}, "on_each_pair's_order": {"agree": 2, "disagree": 0, "too_close_to_tell": 1}, "mean_difference": -8.33, "mean_absolute_difference_as_percent_of_the_mean_size": 9.0, "mean_absolute_difference_in_changes_between_members_as_percent_of_their_mean_size": 62.5}}}, {"quantity": "the width of the film's window of self-limited growth up to 400 °C, in K (25 for each temperature in it)", "methods_and_checks": ["Our own mean-field simulations of thermal ALD on one face of the film, every 25 °C from 50 to 650 °C, with rate constants from plane-wave DFT: rev-vdW-DF2's structures and vibrations, and each functional's single points. Doses are 10 Pa of the precursor for 2 s and 100 Pa of each co-reactant for 10 s. optB88-vdW is close kin to rev-vdW-DF2, and RPBE has no dispersion, which can give a molecule a false barrier to landing. The model has only the film's own surface and buries free carbon only where a quantity says so, so it can miss the decomposition that ends a real window. It assumes that by-products never return, so that an uphill cycle can run, that a dose of Si or B limits itself, and that just one layer of a compound film can react in a cycle, and mixes freely. It also assumes that H and a co-reactant's own species don't crowd the precursor's, though in DFT's layers they do. Many windows rest on that, so a note gives rev-vdW-DF2's value with shared crowding where it differs. Each cycle has its own list of steps, whose choice can change a carbon-bearing precursor's growth hundreds of times, and decide whether there is any. A full layer can jam, since a step's products need their whole size in it, which can give a false lack of growth. Growth can be very sensitive to those sizes: making one residue 7% smaller cut one cycle's a hundredfold, and giving fragments that differ only in H their own sizes, in place of one, moved some onsets by over 200 K, in several functionals alike. Growth counts as the film's where it's near its composition, the precursor doesn't go on depositing with its residues, and no one foreign solid stays favoured, with over one atom a nm² of its foreign elements on the face, through all the doses (in unlimited growth, the precursor's) of the last cycle, or of most of the last ones where they swing. One usually is after some dose, so a real film may be impure. Growth doesn't count as self-limited where a longer dose of the precursor, or of a co-reactant with Al or Zn, was found to raise the deposit steeply, to several layers. All four functionals put every checked deposition from a halide, a carbonyl or RuO4 too far uphill, by about half of its enthalpy's mean size, so a lack of growth, or etching, may be false even where they agree. This model missed our pass mark against published processes (70% of each outcome right, and temperatures within 50 K, better than guessing their median and 75% in order). So did an earlier version, whose cases guided its changes. It ran at its own doses, on flat faces, and is fitted to no case, but wasn't built blind to any. Growth counted, self-limited or not, at any temperature that the paper tried, unless one foreign solid stayed favoured. The figures are rev-vdW-DF2's. Its new cases are too few for a pass. Of 6 processes that grew the metal, it grew it in 3, but all of those are just old cases with one more dose. In 6 that grew an oxide or a nitride, it grew no metal, but nothing else either. For 7 precursors, its temperatures of decomposition were a mean 219 K from the published ones (42% of the absolute temperature; +162 K with its sign), or 120 K (23%; +40 K) if their carbon can become graphite, against 85 K for guessing their median. Many of the published ones are only upper bounds, and one is disputed. On the old cases, which are no test of the changes, it grew the metal in 19 of the 24 that did (RPBE in 4, and rev-vdW-DF2 in 2 if every adsorbate crowds every other), and wrongly in 3 of the 11 that didn't. It was off by 78 K (16%; +58 K) in 18 lowest reported temperatures of growth, against 47 K for guessing, and by 267 K (50%; +255 K) in 8 of decomposition, or 126 K (24%; +37 K) with graphite, against 86 K. Temperatures outside 50 to 650 °C count as those ends, and without graphite 9 of the 15 precursors didn't decompose below 650 °C. Most of the processes that grew the metal burn the ligands of Ru, Rh or Ir, and none confirms the model's growth from a chloride, or of a silicide or an aluminide. The model also missed our pass mark on published processes for Co, Cu, Ni, Pt, W and four nitrides, with no silicide or aluminide among them. They were listed beforehand, but the model was then changed after runs on closely related cycles, and a few weren't calculated. In rev-vdW-DF2 it grew the metal in 13 of 15 that did (7 if every adsorbate crowds every other, and 4 in RPBE), though two of those were only a Cu precursor's own decomposition. The count stayed at 13 until more of nitrogen's steps were added, which made it 14, but that came after these results had been seen, so the gain is no test. It grew the metal in just 2 of 12 more that had been set aside as poorer tests. It grew a conducting nitride in 2 of 10 that did, and only from 450 °C. Of 28 that gave an oxide, another nitride or nothing, it wrongly grew the conductor in 11 (4 with that crowding), and nothing in 14. With O₂ or O₃ as the only co-reactant, all 12 processes of Co, Cu, Ni and W really gave oxides, but it gave the metal in 7. It was off by a mean 122 K (23% of the absolute temperature; +89 K with its sign) in 11 lowest reported temperatures of growth, most of all on the nitrides, against 79 K for guessing their median. In 11 temperatures of decomposition, many only bounds and none on Cu or Ni, it was off by 264 K (51%; +264 K), or 135 K (26%; +84 K) with graphite, against 66 K. Those figures count as 650 °C the 2 that didn't grow below that, and the 7 that didn't decompose (1 with graphite)."], "members": [{"member": "Ir(100)", "note": "With shared crowding, 0 K. The precursor's own deposition leaves 0 K of rev-vdW-DF2's window if its carbon can also become graphite with no barrier. At 400 °C rev-vdW-DF2 favours solid C after IrCp(CO)2, by 1.30 eV an atom. The model keeps such atoms on top, for another dose to remove, so a real film may be less pure, or that solid. As the precursor lands, a ligand already lets go of much of its hold on the metal, so its binding includes that, and its first barriers aren't those of the whole molecule. Whether a search finds such a form is partly chance, and can make similar precursors' binding differ by over 2 eV. The precursor's carbon has no sink in the model's main runs, so any that stays shuts the face, and limits the growth by assumption. A lack of deposition by the precursor alone, or a window's upper end, is therefore no sign that it's stable. In the other limit, if its carbon can also become graphite with no barrier, which may be too easy, the precursor alone first goes on depositing at 250 °C in rev-vdW-DF2. Only bare C atoms and chains become graphite, so any other fragments can jam the face, and delay that by over 100 K.", "rev-vdW-DF2": 50.0, "r²SCAN+rVV10": 25.0, "optB88-vdW": 50.0, "RPBE": 0.0}, {"member": "Ir(111)", "note": "As the precursor lands, a ligand already lets go of much of its hold on the metal, so its binding includes that, and its first barriers aren't those of the whole molecule. Whether a search finds such a form is partly chance, and can make similar precursors' binding differ by over 2 eV. The precursor's carbon has no sink in the model's main runs, so any that stays shuts the face, and limits the growth by assumption. A lack of deposition by the precursor alone, or a window's upper end, is therefore no sign that it's stable. In the other limit, if its carbon can also become graphite with no barrier, which may be too easy, the precursor alone first goes on depositing at 450 °C in rev-vdW-DF2. Only bare C atoms and chains become graphite, so any other fragments can jam the face, and delay that by over 100 K.", "rev-vdW-DF2": 0.0, "r²SCAN+rVV10": 0.0, "optB88-vdW": 0.0, "RPBE": 0.0}, {"member": "Ir(211)", "note": "With shared crowding, 0 K. At 350 °C rev-vdW-DF2 favours solid C after IrCp(CO)2, by 1.45 eV an atom. The model keeps such atoms on top, for another dose to remove, so a real film may be less pure, or that solid. In the model all sites are alike, and each fragment and top has the best place that was found, so on this face every site can act as the step's edge, and the terraces have no paths of their own. As the precursor lands, a ligand already lets go of much of its hold on the metal, so its binding includes that, and its first barriers aren't those of the whole molecule. Whether a search finds such a form is partly chance, and can make similar precursors' binding differ by over 2 eV. The precursor's carbon has no sink in the model's main runs, so any that stays shuts the face, and limits the growth by assumption. A lack of deposition by the precursor alone, or a window's upper end, is therefore no sign that it's stable. In the other limit, if its carbon can also become graphite with no barrier, which may be too easy, the precursor alone first goes on depositing at 425 °C in rev-vdW-DF2. Only bare C atoms and chains become graphite, so any other fragments can jam the face, and delay that by over 100 K. Growth counts as self-limited at 600 to 650 °C in rev-vdW-DF2; 650 °C in r²SCAN+rVV10; 600 to 650 °C in optB88-vdW, but may not be saturated, since at up to 100 K less the deposit rises steeply with a longer dose. ", "rev-vdW-DF2": 125.0, "r²SCAN+rVV10": 75.0, "optB88-vdW": 125.0, "RPBE": 125.0}], "agreement": {"margin": 25.0, "all methods but RPBE": {"on_each_member's_sign": {"agree": 1, "disagree": 0, "too_close_to_tell": 2}, "on_each_pair's_order": {"agree": 2, "disagree": 0, "too_close_to_tell": 1}}, "all methods": {"on_each_member's_sign": {"agree": 1, "disagree": 0, "too_close_to_tell": 2}, "on_each_pair's_order": {"agree": 2, "disagree": 0, "too_close_to_tell": 1}}, "r²SCAN+rVV10 against rev-vdW-DF2": {"on_each_member's_sign": {"agree": 1, "disagree": 0, "too_close_to_tell": 2}, "on_each_pair's_order": {"agree": 2, "disagree": 0, "too_close_to_tell": 1}, "mean_difference": -25.0, "mean_absolute_difference_as_percent_of_the_mean_size": 42.9, "mean_absolute_difference_in_changes_between_members_as_percent_of_their_mean_size": 40.0}, "optB88-vdW against rev-vdW-DF2": {"on_each_member's_sign": {"agree": 2, "disagree": 0, "too_close_to_tell": 1}, "on_each_pair's_order": {"agree": 3, "disagree": 0}, "mean_difference": 0.0, "mean_absolute_difference_as_percent_of_the_mean_size": 0.0, "mean_absolute_difference_in_changes_between_members_as_percent_of_their_mean_size": 0.0}, "RPBE against rev-vdW-DF2": {"on_each_member's_sign": {"agree": 1, "disagree": 0, "too_close_to_tell": 2}, "on_each_pair's_order": {"agree": 2, "disagree": 0, "too_close_to_tell": 1}, "mean_difference": -16.7, "mean_absolute_difference_as_percent_of_the_mean_size": 28.6, "mean_absolute_difference_in_changes_between_members_as_percent_of_their_mean_size": 40.0}}}]}